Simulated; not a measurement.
{"formula": "Ir5In3", "space_group": "Cmmm", "property": "orbital make-up of the electronic states", "method": {"name": "r²SCAN, with Löwdin's projections of the states", "program": "our DFT code", "known_error": "In our tests on 61 crystals, our DFT code and VASP agreed within 0.05 eV on a centre and 1 point on a share nine times in ten, but another choice of orbitals often changes a share by 10 to 60% of itself, and typically moves a centre by 0.1 eV, or by 0.3 for an early metal's d and 0.7 for a metal's p."}, "notes": ["Our DFT code projects the states on free atoms' orbitals, made orthogonal by Löwdin's method, and our own script averages over energy, so counts and shares are approximate.", "A shell's centre is the mean energy of the middle 80% of its filled states, over all its element's atoms, and its marks are the means around their 10% and 90% points. Its count includes its share of the bonds, so a formally empty shell has one too.", "Energies are from the Fermi level, and states are counted down to −12 eV, or −17 for In 5s and In 5p. A shell may have gaps between its marks, so its centre is a mean and needn't be a level. Weight in a distant band can pull a mark far out, and the centre too.", "Densities of states are of both spins, and are converged to about 5%, except beside narrow peaks and in dips. Those at the Fermi level are averaged over about 0.1 eV, so beside a steep edge they take in its tail.", "The rest of the states lies in shells that aren't named, such as most elements' outer s, or in no orbital, as between the atoms. Most metals' empty p shells aren't projected on, so their neighbours' counts and shares take in part of that weight.", "These states are calculated without spin–orbit coupling, which would split In 5p and Ir 5d."], "values": {"filled_shells": {"Ir 5d": {"electrons_per_atom": 8.0, "centre_eV": -2.52, "lower_mark_eV": -5.0, "upper_mark_eV": -0.5}, "In 5s": {"electrons_per_atom": 1.0, "centre_eV": -6.98, "lower_mark_eV": -9.6, "upper_mark_eV": -2.7}, "In 5p": {"electrons_per_atom": 2.1, "centre_eV": -4.43, "lower_mark_eV": -8.1, "upper_mark_eV": -1.3}}, "states_at_the_fermi_level_per_eV_per_atom": 0.66, "mean_states_per_eV_per_atom_in_ranges_from_the_fermi_level": {"−1.5 to 0 eV": 1.29, "−0.3 to 0 eV": 1.0, "0 to 0.3 eV": 0.62, "0 to 1.5 eV": 0.37}, "shares_at_the_fermi_level_percent": {"Ir 5d": 80, "In 5p": 10, "In 5s": 3, "the rest": 8}, "states_at_the_fermi_level_per_eV_per_atom_of_its_element": {"Ir 5d": 0.84, "In 5s": 0.052, "In 5p": 0.18}}, "structure": {"cell": {"a": 7.449, "b": 8.369, "c": 4.139}, "sites": [["Ir", "2a", 0, 0, 0], ["Ir", "4e", 0.25, 0.25, 0], ["Ir", "4h", 0.2542, 0, 0.5], ["In", "2b", 0.5, 0, 0], ["In", "4j", 0, 0.2354, 0.5]], "relaxed_in": "r²SCAN", "starting_structure": "a guess, made by putting other elements into a known structure and scaling its cell"}, "ground_state": {"method": "r²SCAN", "program": "our DFT code", "energy_above_hull_meV_per_atom": 175, "magnetic_order": "none"}, "notes_on_the_results": {"notes": ["Within 1.5 eV of the Fermi level the density of states, per eV and atom and averaged over about 0.1 eV, is highest (1.57) at −0.35 eV. It stays above half of that from −1.88 to −0.08 eV, which reaches beyond those 1.5 eV. Within 1.5 eV of the Fermi level it is lowest (0.14) at +1.20 eV."]}, "run_times": {"this_property": ["Our DFT code, r²SCAN single point with density of states (8 atoms, 441 k-points, 2,304-point k-mesh for the density of states): 24 s on 16 vCPUs (AMD EPYC)."]}}